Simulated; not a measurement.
{"formula": "YPd3Si", "space_group": "P4mm", "property": "plasma frequency and Fermi velocity", "method": {"name": "r²SCAN", "program": "The DFT code and BoltzTraP2 26.3.1", "known_error": "In our tests on 28 metals, its plasma frequencies missed the measured ones by 13% in the median and were mostly too high, most of all in the magnets Fe and FeSn, at 1.7 and 2.6 times the measured."}, "notes": ["BoltzTraP2 interpolated the bands from 224 irreducible k-points. The sums over the Fermi surface are at 300 K, without spin–orbit coupling. The plasma frequency is Drude's, unscreened. All electrons are taken to have one mean free path λ, which isn't calculated. Correlations that make electrons heavier are left out."], "structure": {"cell": {"a": 4.044, "c": 5.387}, "sites": [["Y", "1a", 0, 0, 0], ["Pd", "1b", 0.5, 0.5, 0.1562], ["Pd", "2c", 0.5, 0, 0.5015], ["Si", "1b", 0.5, 0.5, 0.7318]], "relaxed_in": "r²SCAN", "starting_structure": "a guess, made by putting other elements into a structure that a learned potential had relaxed, and scaling its cell"}, "values": {"plasma_frequency_eV": 5.06, "rms_fermi_velocity_1e5_m_per_s": 5.74, "resistivity_times_mean_free_path_1e-16_ohm_m2": 12.3, "lowest_plasma_frequency_eV": 4.67, "highest_plasma_frequency_eV": 5.76, "resistivity_times_mean_free_path_along_best_axis_1e-16_ohm_m2": 10.4, "resistivity_times_mean_free_path_along_worst_axis_1e-16_ohm_m2": 13.6}, "ground_state": {"method": "r²SCAN", "program": "dft", "energy_above_hull_meV_per_atom": 54, "magnetic_order": "none"}, "notes_on_the_results": {"notes": ["The plasma frequency is 4.67 eV in the ab plane and 5.76 along c, with a root mean square of 5.06. On their own k-mesh, these sums have 0.52 states per eV and atom at the Fermi level.", "The resistivity times λ is 13.6 × 10⁻¹⁶ Ω m² in the ab plane and 10.4 along c, with a harmonic mean of 12.3."]}, "run_times": {"this_property": ["r²SCAN single point with band energies, 3 runs (5 atoms, 490 k-points): from 13 s (bands at 224 k-points) to 27 s (bands at 320 k-points) on 4 vCPUs (AMD EPYC), summing to 55 s.", "BoltzTraP2, band interpolation and Boltzmann transport, 2 runs (5 atoms, 3 bands): 12 s (90 irreducible k-points) and 12 s (224 irreducible k-points) on 4 vCPUs (AMD EPYC).", "Together these used 5.3 vCPU-minutes."]}}